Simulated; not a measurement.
{"material": "R3m MoS₂(0001) on Fm-3m BaF₂(111)", "family": "junctions of semiconductors and insulators", "design": {"substrate": "BaF2", "film": "MoS2 R3m", "fit": 1}, "method": "One abrupt interface between two stoichiometric slabs in vacuum, at 0 K, with the film strained to the substrate. Indices are on the axes of each space group's standard setting. Each crystal was relaxed beforehand in r²SCAN+rVV10 in VASP. The learned potential PET-MAD ranked its faces and endings, and with D3 chose the arrangement, and but for magnetic metals and some other magnets set the film's thinning and inner displacements and each slab's far face, which DFT holds as they are. r²SCAN+rVV10 in our DFT code (PAW, 480 eV, dipole correction) relaxed up to 6 Å on each side of the interface, and the same atoms of each slab alone, for up to three pairs of endings. The values are those of the pair with the highest work of separation less the cost of its two cuts, which is the potential's less what the bare slabs gain in DFT. Band edges are those of the unstrained bulk crystals in HSE06, plus any spin–orbit shift from r²SCAN in VASP, lined up by the atoms' potentials in each slab's middle, and followed to the interface along any field there.", "check_against_measurements": {"summary": "The valence offsets were compared with published measurements on 103 pairs, whatever face was measured, and the conduction offsets on 40, many of them derived from measured gaps. They were 0.91 and 0.93 eV off (root mean square). Half of the valence offsets were within 0.38 eV, but 19 missed by over 1 eV, and the worst by 3.9 eV. Sorted afterwards, those with a face that is said to be made neutral by a partly filled plane, or with a warning of a field, did no better than predicting no change, and those with a gap of over 6 eV were about 1.2 eV off. The work and the dipole are unchecked. About a fifth of the library was added after this comparison: most of its magnets, ordered alloys and semimetals, every crystal of over 24 atoms, and those with Pr, Nd or a noble gas.", "properties": {"valence offset": {"bar": "missed, with a mean error in a change of 0.92 eV, against a bar of 0.35 and 1.76 for predicting no change", "least_change_taken_as_resolved": "0.95 eV"}, "conduction offset": {"bar": "missed, with a mean error in a change of 0.70 eV, against a bar of 0.35 and 1.42 for predicting no change", "least_change_taken_as_resolved": "0.95 eV"}}}, "known_limit": "Our DFT code often warns that a k-mesh, which is shifted off Γ, lacks the crystal's symmetry. For 107 bulk crystals with that warning, the HSE06 gaps were within 0.1 eV of VASP's. Its effect on the slabs is untested.", "warnings": ["Nothing tests how far the two crystals would react in time, or whether this interface could be grown. Other faces, endings or oxygen contents can give very different values."], "caution": "Some of these results are doubtful; see the notes after them.", "substrate": {"formula": "BaF2", "space_group": "Fm-3m", "lattice_lengths_A": [6.155, 6.155, 6.155], "face": "(111)", "cells_in_the_ending": 1, "outer_planes_before_relaxing": "F, Ba at 0.9 Å, F at 1.8 Å", "on_the_relaxed_bare_face": "each element's outermost atom lies at a depth of 0.0 Å for F and 0.8 Å for Ba", "hse06_gap_eV": 8.84, "r2scan_rvv10_gap_without_spin_orbit_coupling_eV": 7.31, "spin_orbit_coupling_included": true, "bare_ionisation_energy_eV": 8.91, "bare_electron_affinity_eV": 0.07}, "film": {"formula": "MoS2", "space_group": "R3m", "lattice_lengths_A": [3.178, 3.178, 18.608], "face": "(0001)", "cells_in_the_ending": 1, "outer_planes_before_relaxing": "S, Mo at 1.6 Å", "on_the_relaxed_bare_face": "each element's outermost atom lies at a depth of 0.0 Å for S and 1.5 Å for Mo", "note": "The lattice lengths are the unstrained crystal's, and the bare levels the strained film's.", "hse06_gap_eV": 1.41, "r2scan_rvv10_gap_without_spin_orbit_coupling_eV": 1.02, "spin_orbit_coupling_included": true, "bare_ionisation_energy_eV": 5.9, "bare_electron_affinity_eV": 4.49}, "fit": "7 cells of MoS₂(0001) on 4 of BaF₂(111), with [1-540] along [10-1], in 65.6 Å² and 156 atoms; the film is strained by +3.5% and +3.5% in the plane and −1.6% along its normal", "values": {"valence_offset_eV": 3.11, "conduction_offset_eV": -4.31, "work_of_separation_J_per_m2": 0.26, "shortest_distance_across_A": 2.93, "interface_dipole_eV": 0.11, "alignment": "straddling (type I), with the lower conduction edge in MoS₂ and the higher valence edge in MoS₂"}, "standard_errors": {}, "definitions": {"valence_offset_eV": "The film's valence edge less the substrate's.", "conduction_offset_eV": "The film's conduction edge less the substrate's.", "work_of_separation_J_per_m2": "The energy to part the interface into two relaxed slabs, with the film still strained.", "shortest_distance_across_A": "The shortest distance between an atom of the substrate and one of the film.", "interface_dipole_eV": "How far joining raises the film's levels against the substrate's, from where a common vacuum level puts them."}, "search": ["the learned potential PET-MAD, with D3's dispersion, relaxed 32 placings, and has a work of separation of 0.35 J/m² for this one", "BaF₂ ends, before relaxing and in one cell of its face, in F, Ba at 0.9 Å, F at 1.8 Å", "MoS₂ ends, before relaxing and in one cell of its face, in S, Mo at 1.6 Å"], "other_endings": [], "bonding": "shortest distance across 2.93 Å (S–F, the film's atom first); contacts within 1.17 times their covalent radii and 0.7 Å of both atoms' shortest: S–Ba 1.5 per nm² at 3.62 Å", "structure": {"cell_A": [[8.705, 0.0, 0.0], [-4.352, 7.539, 0.0], [0.0, 0.0, 57.6]], "symbols": "F Ba F F Ba F F Ba F F Ba F F Ba F F Ba F F Ba F F Ba F F Ba F F Ba F F Ba F F Ba F F Ba F F Ba F F Ba F F Ba F F Ba F F Ba F F Ba F F Ba F F Ba F F Ba F F Ba F F Ba F S Mo S S Mo S S Mo S S Mo S S Mo S S Mo S S Mo S S Mo S S Mo S S Mo S S Mo S S Mo S S Mo S S Mo S S Mo S S Mo S S Mo S S Mo S S Mo S S Mo S S Mo S S Mo S S Mo S S Mo S S Mo S S Mo S S Mo S S Mo S", "substrate_atoms": 72, "positions_from_the_learned_potential_A": [[4.35, 7.54, 7.07], [2.17, 1.25, 7.9], [-0.0, 2.51, 8.8], [2.18, 1.26, 10.54], [-0.0, 2.51, 11.45], [0.0, 0.0, 12.35], [0.0, 2.51, 14.13], [0.0, 0.0, 15.02], [2.18, 1.26, 15.9], [0.0, 0.0, 17.68], [2.18, 1.26, 18.57], [0.0, 2.51, 19.46], [2.18, 1.26, 21.23], [-0.0, 2.51, 22.14], [4.35, 7.54, 23.04], [-0.01, 2.51, 24.77], [-0.0, 0.01, 25.7], [2.19, 1.26, 26.47], [6.53, 3.77, 7.07], [-0.0, 5.02, 7.9], [-2.18, 6.28, 8.8], [0.0, 5.03, 10.54], [-2.18, 6.28, 11.45], [-2.18, 3.77, 12.35], [-2.18, 6.28, 14.13], [-2.18, 3.77, 15.02], [0.0, 5.03, 15.9], [-2.18, 3.77, 17.68], [0.0, 5.03, 18.57], [-2.18, 6.28, 19.46], [0.0, 5.03, 21.23], [-2.18, 6.28, 22.16], [6.53, 3.77, 23.04], [-2.17, 6.28, 24.79], [6.53, 3.76, 25.71], [0.02, 5.0, 26.47], [0.0, 7.54, 7.07], [6.53, 1.25, 7.9], [4.35, 2.51, 8.8], [6.53, 1.26, 10.54], [4.35, 2.51, 11.45], [4.35, -0.0, 12.35], [4.35, 2.51, 14.13], [4.35, -0.0, 15.02], [6.53, 1.26, 15.9], [4.35, -0.0, 17.68], [6.53, 1.26, 18.57], [4.35, 2.51, 19.46], [6.53, 1.26, 21.23], [4.35, 2.51, 22.15], [-0.0, 7.54, 23.05], [4.36, 2.5, 24.78], [0.0, 7.53, 25.72], [6.52, 1.26, 26.51], [2.18, 3.77, 7.07], [4.35, 5.02, 7.9], [2.18, 6.28, 8.8], [4.35, 5.03, 10.54], [2.17, 6.28, 11.45], [2.18, 3.77, 12.35], [2.18, 6.28, 14.13], [2.18, 3.77, 15.02], [4.35, 5.03, 15.9], [2.18, 3.77, 17.68], [4.35, 5.03, 18.57], [2.18, 6.28, 19.46], [4.35, 5.03, 21.23], [2.17, 6.28, 22.15], [2.17, 3.77, 23.03], [2.17, 6.3, 24.77], [2.17, 3.76, 25.68], [4.33, 5.03, 26.38], [1.08, 0.58, 50.53], [-2.65, 6.32, 49.01], [1.08, 0.58, 47.48], [2.33, 2.01, 44.47], [2.95, 0.22, 42.94], [2.33, 2.01, 41.42], [2.96, 0.22, 38.36], [1.09, 0.58, 36.84], [2.95, 0.22, 35.31], [1.09, 0.59, 32.31], [-2.64, 6.32, 30.8], [1.08, 0.57, 29.27], [2.33, 7.04, 50.53], [2.95, 5.25, 49.01], [2.33, 7.04, 47.48], [7.93, 0.94, 44.47], [4.2, 6.68, 42.94], [7.93, 0.94, 41.42], [4.2, 6.68, 38.36], [2.33, 7.04, 36.84], [4.2, 6.68, 35.31], [2.33, 7.04, 32.31], [2.96, 5.24, 30.79], [2.34, 7.03, 29.26], [4.81, 4.89, 50.53], [5.44, 3.09, 49.01], [4.81, 4.89, 47.48], [-2.64, 6.32, 44.47], [-2.02, 4.53, 42.94], [-2.64, 6.32, 41.42], [-2.02, 4.53, 38.36], [4.82, 4.89, 36.84], [-2.02, 4.53, 35.31], [4.82, 4.88, 32.32], [5.45, 3.09, 30.79], [4.83, 4.89, 29.28], [-0.78, 5.96, 50.53], [-0.16, 4.17, 49.01], [-0.78, 5.96, 47.48], [0.47, 7.4, 44.47], [1.09, 5.61, 42.94], [0.47, 7.4, 41.42], [1.09, 5.6, 38.36], [-0.78, 5.96, 36.84], [1.09, 5.6, 35.31], [-0.77, 5.97, 32.31], [-0.15, 4.18, 30.78], [-0.79, 5.97, 29.27], [1.71, 3.81, 50.53], [2.33, 2.01, 49.01], [1.7, 3.81, 47.48], [2.96, 5.25, 44.47], [3.58, 3.45, 42.94], [2.95, 5.25, 41.42], [3.58, 3.45, 38.36], [1.71, 3.81, 36.84], [3.57, 3.45, 35.31], [1.71, 3.81, 32.3], [2.34, 2.01, 30.78], [1.72, 3.81, 29.26], [4.19, 1.66, 50.53], [0.46, 7.4, 49.01], [4.19, 1.66, 47.48], [5.44, 3.09, 44.47], [6.06, 1.3, 42.94], [5.44, 3.09, 41.42], [6.06, 1.3, 38.36], [4.2, 1.66, 36.84], [6.06, 1.3, 35.31], [4.2, 1.66, 32.31], [0.47, 7.4, 30.78], [4.2, 1.66, 29.26], [-1.4, 2.73, 50.53], [7.92, 0.94, 49.01], [-1.41, 2.73, 47.48], [-0.15, 4.17, 44.47], [0.47, 2.37, 42.94], [-0.16, 4.17, 41.42], [0.47, 2.37, 38.36], [-1.4, 2.73, 36.84], [0.47, 2.37, 35.31], [-1.39, 2.74, 32.31], [7.93, 0.94, 30.78], [-1.39, 2.74, 29.27]], "relaxed_positions_A": [[4.35, 7.54, 7.07], [2.17, 1.25, 7.9], [-0.0, 2.51, 8.8], [2.18, 1.26, 10.54], [-0.0, 2.51, 11.45], [0.0, 0.0, 12.35], [0.0, 2.51, 14.13], [0.0, 0.0, 15.02], [2.18, 1.26, 15.9], [0.0, 0.0, 17.68], [2.18, 1.26, 18.57], [0.0, 2.51, 19.46], [2.18, 1.26, 21.23], [-0.0, 2.51, 22.12], [4.35, 7.54, 23.04], [-0.01, 2.51, 24.76], [-0.0, 0.01, 25.68], [2.19, 1.27, 26.47], [6.53, 3.77, 7.07], [-0.0, 5.02, 7.9], [-2.18, 6.28, 8.8], [0.0, 5.03, 10.54], [-2.18, 6.28, 11.45], [-2.18, 3.77, 12.35], [-2.18, 6.28, 14.13], [-2.18, 3.77, 15.02], [0.0, 5.03, 15.9], [-2.18, 3.77, 17.68], [0.0, 5.03, 18.57], [-2.18, 6.28, 19.46], [0.0, 5.03, 21.23], [-2.18, 6.28, 22.14], [6.53, 3.77, 23.05], [-2.17, 6.29, 24.79], [6.53, 3.76, 25.68], [0.02, 5.0, 26.47], [0.0, 7.54, 7.07], [6.53, 1.25, 7.9], [4.35, 2.51, 8.8], [6.53, 1.26, 10.54], [4.35, 2.51, 11.45], [4.35, 0.0, 12.35], [4.35, 2.51, 14.13], [4.35, 0.0, 15.02], [6.53, 1.26, 15.9], [4.35, 0.0, 17.68], [6.53, 1.26, 18.57], [4.35, 2.51, 19.46], [6.53, 1.26, 21.23], [4.35, 2.51, 22.13], [-0.0, 7.54, 23.05], [4.36, 2.5, 24.77], [0.01, 7.53, 25.7], [6.52, 1.26, 26.52], [2.18, 3.77, 7.07], [4.35, 5.02, 7.9], [2.18, 6.28, 8.8], [4.35, 5.03, 10.54], [2.17, 6.28, 11.45], [2.18, 3.77, 12.35], [2.18, 6.28, 14.13], [2.18, 3.77, 15.02], [4.35, 5.03, 15.9], [2.18, 3.77, 17.68], [4.35, 5.03, 18.57], [2.18, 6.28, 19.46], [4.35, 5.03, 21.23], [2.18, 6.28, 22.13], [2.17, 3.77, 23.03], [2.17, 6.3, 24.77], [2.17, 3.76, 25.65], [4.33, 5.03, 26.38], [1.08, 0.58, 50.55], [-2.65, 6.33, 49.02], [1.08, 0.58, 47.5], [2.33, 2.02, 44.48], [2.95, 0.22, 42.96], [2.33, 2.02, 41.43], [2.96, 0.22, 38.38], [1.09, 0.58, 36.85], [2.95, 0.22, 35.33], [1.08, 0.59, 32.29], [-2.64, 6.32, 30.79], [1.08, 0.57, 29.25], [2.33, 7.04, 50.55], [2.95, 5.25, 49.02], [2.33, 7.04, 47.5], [7.93, 0.94, 44.48], [4.2, 6.69, 42.96], [7.93, 0.94, 41.43], [4.2, 6.68, 38.38], [2.33, 7.04, 36.85], [4.2, 6.68, 35.33], [2.33, 7.04, 32.29], [2.96, 5.24, 30.77], [2.34, 7.03, 29.24], [4.82, 4.89, 50.55], [5.44, 3.09, 49.02], [4.81, 4.89, 47.5], [-2.64, 6.33, 44.48], [-2.02, 4.53, 42.96], [-2.64, 6.33, 41.43], [-2.02, 4.53, 38.38], [4.82, 4.89, 36.85], [-2.02, 4.53, 35.33], [4.82, 4.88, 32.3], [5.45, 3.09, 30.77], [4.83, 4.89, 29.27], [-0.78, 5.97, 50.55], [-0.16, 4.17, 49.02], [-0.78, 5.97, 47.5], [0.47, 7.4, 44.48], [1.09, 5.61, 42.96], [0.47, 7.4, 41.43], [1.09, 5.61, 38.38], [-0.78, 5.97, 36.85], [1.09, 5.61, 35.33], [-0.77, 5.97, 32.29], [-0.15, 4.17, 30.77], [-0.79, 5.97, 29.25], [1.71, 3.81, 50.55], [2.33, 2.02, 49.02], [1.7, 3.81, 47.5], [2.96, 5.25, 44.48], [3.58, 3.45, 42.96], [2.95, 5.25, 41.43], [3.58, 3.45, 38.38], [1.71, 3.81, 36.85], [3.58, 3.45, 35.33], [1.71, 3.81, 32.28], [2.33, 2.01, 30.76], [1.71, 3.81, 29.25], [4.19, 1.66, 50.55], [0.46, 7.4, 49.02], [4.19, 1.66, 47.5], [5.44, 3.09, 44.48], [6.06, 1.3, 42.96], [5.44, 3.1, 41.43], [6.06, 1.3, 38.38], [4.2, 1.66, 36.85], [6.06, 1.3, 35.33], [4.2, 1.65, 32.28], [0.47, 7.4, 30.76], [4.2, 1.66, 29.24], [-1.4, 2.74, 50.55], [7.92, 0.94, 49.02], [-1.4, 2.74, 47.5], [-0.15, 4.17, 44.48], [0.47, 2.38, 42.96], [-0.16, 4.17, 41.43], [0.47, 2.38, 38.38], [-1.4, 2.74, 36.85], [0.47, 2.38, 35.33], [-1.39, 2.74, 32.29], [7.93, 0.94, 30.77], [-1.39, 2.74, 29.25]], "largest_force_eV_per_A": 0.01}, "notes_on_the_results": {"warnings": ["Alone, the slab of MoS₂ has states deep in its gap, as a face that isn't fully reconstructed does. Its bare levels, the dipole and the work may therefore be far from a real surface's, and so may the line-up where the crystals hardly bond."]}, "run_times": ["structure search with the learned potential PET-MAD and D3 (156 atoms): 286 s on 16 vCPUs (AMD EPYC).", "r²SCAN+rVV10 potentials and edges of a bulk crystal in our DFT code, 2 runs (3 atoms): 9 to 10 s each on 16 vCPUs (AMD EPYC).", "HSE06 band edges of a bulk crystal in our DFT code, 2 runs (3 atoms): 6 to 17 s each on 16 vCPUs (AMD EPYC).", "r²SCAN+rVV10 relaxation of a slab in our DFT code, 3 runs (72 to 156 atoms): 41 to 631 s each on 16 vCPUs (AMD EPYC, Intel Xeon).", "r²SCAN+rVV10 single point of a slab in our DFT code, 3 runs (72 to 156 atoms): 53 to 400 s each on 16 vCPUs (AMD EPYC, Intel Xeon)."]}